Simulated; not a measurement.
{"series": "The ideal strength of C11b MoSi2 in tension along [0 0 1], by pressure", "what_changes": "the hydrostatic pressure", "about": "These values are gathered from the members' own records, and the series may have further members that aren't given here. A pair of members is compared in the methods that have both. The methods disagree on it if two put it in opposite orders, each by more than any stated margin, and it's otherwise too close to tell if one is within that margin. Signs are counted likewise. A percentage is null where the mean size is within the margin. Agreement between methods doesn't show that they're right.", "quantities": [{"quantity": "the peak stress, in GPa", "methods_and_checks": [{"for": ["-2 GPa", "4 GPa", "8 GPa"], "about": "The ideal strength is the first peak of the true stress against the engineering strain, along a path that keeps the cell's periodicity and the symmetry that the load leaves. It is an upper bound for a crystal with no defects, and real ones usually fail far below it. Each functional followed its own path in VASP 6.6.1 (a patched build). Values of this sort haven't been checked against measurements."}, {"for": ["0 GPa"], "about": "The ideal strength is the first peak of the true stress against the engineering strain, along a path that keeps the cell's periodicity and the symmetry that the load leaves. It is an upper bound for a crystal with no defects, and real ones usually fail far below it. Each functional followed its own path in VASP 6.6.1 (a patched build). On the cases calculated so far, the main method missed its check against published measurements, most of them taken from abstracts or at second hand: the limit in tension should be at least the strength of the best whiskers, nanowires and sheets, and was 2.4 times that at the median of 31 axes. But it was over 10% below in 5, mostly fcc metals along [1 1 0], whose measurements are themselves doubtful. Over all, the order was right in 84% of the pairs whose measurements differ by over 30%."}], "members": [{"member": "-2 GPa", "note": "In r²SCAN the path becomes unstable at about 9.8% strain and 30.5 GPa, which is 84% of its highest stress, by a soft phonon at q = (0.5, 0.5, 0). Beyond that the crystal would leave this path. It may fail there, or turn into a less symmetric form that carries more, which wasn't followed.", "r2SCAN": 36.1, "PBEsol": 34.7, "RPBE": 31.7}, {"member": "0 GPa", "note": "In r²SCAN the path becomes unstable at about 9.9% strain and 31.8 GPa, which is 84% of its highest stress, by a soft phonon at q = (0.5, 0.5, 0). Beyond that the crystal would leave this path. It may fail there, or turn into a less symmetric form that carries more, which wasn't followed.", "r2SCAN": 38.0, "PBEsol": 36.4, "RPBE": 33.4}, {"member": "4 GPa", "note": "In r²SCAN the path becomes unstable at no more than 10.0% strain and 34.3 GPa, which is 82% of its highest stress, by a soft phonon at q = (0.5, 0.5, 0). Beyond that the crystal would leave this path. It may fail there, or turn into a less symmetric form that carries more, which wasn't followed.", "r2SCAN": 41.6, "PBEsol": 39.6, "RPBE": 36.8}, {"member": "8 GPa", "note": "In r²SCAN the path becomes unstable at about 10.1% strain and 36.6 GPa, which is 81% of its highest stress, by a soft phonon at q = (0.5, 0.5, 0). Beyond that the crystal would leave this path. It may fail there, or turn into a less symmetric form that carries more, which wasn't followed.", "r2SCAN": 45.2, "PBEsol": 42.7, "RPBE": 40.0}], "agreement": {"margin": 0.2, "all methods": {"on_each_member's_sign": {"agree": 4, "disagree": 0}, "on_each_pair's_order": {"agree": 6, "disagree": 0}}, "PBEsol against r2SCAN": {"on_each_member's_sign": {"agree": 4, "disagree": 0}, "on_each_pair's_order": {"agree": 6, "disagree": 0}, "mean_difference": -1.88, "mean_absolute_difference_as_percent_of_the_mean_size": 4.7, "mean_absolute_difference_in_changes_between_members_as_percent_of_their_mean_size": 12.0}, "RPBE against r2SCAN": {"on_each_member's_sign": {"agree": 4, "disagree": 0}, "on_each_pair's_order": {"agree": 6, "disagree": 0}, "mean_difference": -4.75, "mean_absolute_difference_as_percent_of_the_mean_size": 11.8, "mean_absolute_difference_in_changes_between_members_as_percent_of_their_mean_size": 8.4}}}, {"quantity": "the strain at the peak, in per cent", "methods_and_checks": [{"for": ["-2 GPa", "4 GPa", "8 GPa"], "about": "The ideal strength is the first peak of the true stress against the engineering strain, along a path that keeps the cell's periodicity and the symmetry that the load leaves. It is an upper bound for a crystal with no defects, and real ones usually fail far below it. Each functional followed its own path in VASP 6.6.1 (a patched build). Values of this sort haven't been checked against measurements."}, {"for": ["0 GPa"], "about": "The ideal strength is the first peak of the true stress against the engineering strain, along a path that keeps the cell's periodicity and the symmetry that the load leaves. It is an upper bound for a crystal with no defects, and real ones usually fail far below it. Each functional followed its own path in VASP 6.6.1 (a patched build). On the cases calculated so far, the main method missed its check against published measurements, most of them taken from abstracts or at second hand: the limit in tension should be at least the strength of the best whiskers, nanowires and sheets, and was 2.4 times that at the median of 31 axes. But it was over 10% below in 5, mostly fcc metals along [1 1 0], whose measurements are themselves doubtful. Over all, the order was right in 84% of the pairs whose measurements differ by over 30%."}], "members": [{"member": "-2 GPa", "note": "In r²SCAN the path becomes unstable at about 9.8% strain and 30.5 GPa, which is 84% of its highest stress, by a soft phonon at q = (0.5, 0.5, 0). Beyond that the crystal would leave this path. It may fail there, or turn into a less symmetric form that carries more, which wasn't followed.", "r2SCAN": 17.5, "PBEsol": 17.5, "RPBE": 17.5}, {"member": "0 GPa", "note": "In r²SCAN the path becomes unstable at about 9.9% strain and 31.8 GPa, which is 84% of its highest stress, by a soft phonon at q = (0.5, 0.5, 0). Beyond that the crystal would leave this path. It may fail there, or turn into a less symmetric form that carries more, which wasn't followed.", "r2SCAN": 17.5, "PBEsol": 17.5, "RPBE": 17.5}, {"member": "4 GPa", "note": "In r²SCAN the path becomes unstable at no more than 10.0% strain and 34.3 GPa, which is 82% of its highest stress, by a soft phonon at q = (0.5, 0.5, 0). Beyond that the crystal would leave this path. It may fail there, or turn into a less symmetric form that carries more, which wasn't followed.", "r2SCAN": 20.0, "PBEsol": 20.0, "RPBE": 20.0}, {"member": "8 GPa", "note": "In r²SCAN the path becomes unstable at about 10.1% strain and 36.6 GPa, which is 81% of its highest stress, by a soft phonon at q = (0.5, 0.5, 0). Beyond that the crystal would leave this path. It may fail there, or turn into a less symmetric form that carries more, which wasn't followed.", "r2SCAN": 20.0, "PBEsol": 20.0, "RPBE": 20.0}], "agreement": {"margin": 2.0, "all methods": {"on_each_member's_sign": {"agree": 4, "disagree": 0}, "on_each_pair's_order": {"agree": 4, "disagree": 0, "too_close_to_tell": 2}}, "PBEsol against r2SCAN": {"on_each_member's_sign": {"agree": 4, "disagree": 0}, "on_each_pair's_order": {"agree": 4, "disagree": 0, "too_close_to_tell": 2}, "mean_difference": 0.0, "mean_absolute_difference_as_percent_of_the_mean_size": 0.0, "mean_absolute_difference_in_changes_between_members_as_percent_of_their_mean_size": null}, "RPBE against r2SCAN": {"on_each_member's_sign": {"agree": 4, "disagree": 0}, "on_each_pair's_order": {"agree": 4, "disagree": 0, "too_close_to_tell": 2}, "mean_difference": 0.0, "mean_absolute_difference_as_percent_of_the_mean_size": 0.0, "mean_absolute_difference_in_changes_between_members_as_percent_of_their_mean_size": null}}}]}